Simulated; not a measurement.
{"material": "P2₁/m ZrS₃(001) on P-1 HfZrO₄(001) [baddeleyite (001)]", "family": "junctions of semiconductors and insulators", "design": {"substrate": "HfZrO4", "film": "ZrS3", "fit": 1}, "method": "One abrupt interface between two stoichiometric slabs in vacuum, at 0 K, with the film strained to the substrate. Indices are on the axes of each space group's standard setting. Each crystal was relaxed beforehand in r²SCAN+rVV10 in VASP. The learned potential PET-MAD ranked its faces and endings, and with D3 chose the arrangement, and but for magnetic metals and some other magnets set the film's thinning and inner displacements and each slab's far face, which DFT holds as they are. r²SCAN+rVV10 in our DFT code (PAW, 480 eV, dipole correction) relaxed up to 6 Å on each side of the interface, and the same atoms of each slab alone, for up to three pairs of endings. The values are those of the pair with the highest work of separation less the cost of its two cuts, which is the potential's less what the bare slabs gain in DFT. Band edges are those of the unstrained bulk crystals in HSE06, plus any spin–orbit shift from r²SCAN in VASP, lined up by the atoms' potentials in each slab's middle, and followed to the interface along any field there.", "check_against_measurements": {"summary": "The valence offsets were compared with published measurements on 103 pairs, whatever face was measured, and the conduction offsets on 40, many of them derived from measured gaps. They were 0.91 and 0.93 eV off (root mean square). Half of the valence offsets were within 0.38 eV, but 19 missed by over 1 eV, and the worst by 3.9 eV. Sorted afterwards, those with a face that is said to be made neutral by a partly filled plane, or with a warning of a field, did no better than predicting no change, and those with a gap of over 6 eV were about 1.2 eV off. The work and the dipole are unchecked. About a fifth of the library was added after this comparison: most of its magnets, ordered alloys and semimetals, every crystal of over 24 atoms, and those with Pr, Nd or a noble gas.", "properties": {"valence offset": {"bar": "missed, with a mean error in a change of 0.92 eV, against a bar of 0.35 and 1.76 for predicting no change", "least_change_taken_as_resolved": "0.95 eV"}, "conduction offset": {"bar": "missed, with a mean error in a change of 0.70 eV, against a bar of 0.35 and 1.42 for predicting no change", "least_change_taken_as_resolved": "0.95 eV"}}}, "warnings": ["HfZrO₄ is a small ordered cell, which stands for a crystal whose mixed atoms are usually disordered. Its gap and band edges may differ from a random one's by a few tenths of an eV.", "Nothing tests how far the two crystals would react in time, or whether this interface could be grown. Other faces, endings or oxygen contents can give very different values."], "caution": "Some of these results are doubtful; see the notes after them.", "substrate": {"formula": "HfZrO4", "space_group": "P-1", "lattice_lengths_A": [5.118, 5.194, 5.295], "face": "(001)", "cells_in_the_ending": 1, "outer_planes_before_relaxing": "O, ZrO at 0.8 Å, HfO at 1.6 Å, O₂ at 2.5 Å (the cut goes through a plane of O₂, and leaves it partly filled, with O)", "on_the_relaxed_bare_face": "each element's outermost atom lies at a depth of 0.0 Å for O, 0.9 Å for Zr and 1.2 Å for Hf", "hse06_gap_eV": 5.37, "r2scan_rvv10_gap_without_spin_orbit_coupling_eV": 4.29, "spin_orbit_coupling_included": true, "bare_ionisation_energy_eV": 8.3, "bare_electron_affinity_eV": 2.93}, "film": {"formula": "ZrS3", "space_group": "P2_1/m", "lattice_lengths_A": [5.143, 3.637, 9.022], "face": "(001)", "cells_in_the_ending": 1, "outer_planes_before_relaxing": "S₂, Zr at 1.6 Å, S at 2.5 Å", "on_the_relaxed_bare_face": "each element's outermost atom lies at a depth of 0.0 Å for S and 1.6 Å for Zr", "note": "The lattice lengths are the unstrained crystal's, and the bare levels the strained film's.", "hse06_gap_eV": 1.97, "r2scan_rvv10_gap_without_spin_orbit_coupling_eV": 1.43, "spin_orbit_coupling_included": true, "bare_ionisation_energy_eV": 6.48, "bare_electron_affinity_eV": 4.51}, "fit": "3 cells of ZrS₃(001) on 2 of HfZrO₄(001), with [100] along [100], in 53.2 Å² and 168 atoms; the film is strained by −0.5% and −4.8% in the plane and +2.2% along its normal", "values": {"valence_offset_eV": 1.38, "conduction_offset_eV": -2.02, "work_of_separation_J_per_m2": 0.33, "shortest_distance_across_A": 3.01, "interface_dipole_eV": -0.44, "alignment": "straddling (type I), with the lower conduction edge in ZrS₃ and the higher valence edge in ZrS₃"}, "standard_errors": {}, "definitions": {"valence_offset_eV": "The film's valence edge less the substrate's.", "conduction_offset_eV": "The film's conduction edge less the substrate's.", "work_of_separation_J_per_m2": "The energy to part the interface into two relaxed slabs, with the film still strained.", "shortest_distance_across_A": "The shortest distance between an atom of the substrate and one of the film.", "interface_dipole_eV": "How far joining raises the film's levels against the substrate's, from where a common vacuum level puts them."}, "search": ["the learned potential PET-MAD, with D3's dispersion, relaxed 32 placings of 2 pairs of endings, and has a work of separation of 0.35 J/m² for this one", "HfZrO₄ ends, before relaxing and in one cell of its face, in O, ZrO at 0.8 Å, HfO at 1.6 Å, O₂ at 2.5 Å (the cut goes through a plane of O₂, and leaves it partly filled, with O)", "ZrS₃ ends, before relaxing and in one cell of its face, in S₂, Zr at 1.6 Å, S at 2.5 Å", "HfZrO₄'s indices are on its ordered cell's axes, and its (001) is the (001) face of its parent baddeleyite"], "other_endings": ["in the same DFT with HfZrO₄ ending in O, HfO at 0.8 Å, ZrO at 1.5 Å, O₂ at 2.5 Å (the cut goes through a plane of O₂, and leaves it partly filled, with O), which ranks 0.06 J/m² behind: valence offset +1.47 eV, conduction offset −1.93 eV, dipole −0.41 eV and work of separation 0.32 J/m², with a bare ionisation energy of 8.36 eV for HfZrO₄ and S–O nearest across (its joined cell's furthest atom, of O, moved 0.49 Å)"], "bonding": "shortest distance across 3.01 Å (S–O, the film's atom first); contacts within 1.17 times their covalent radii and 0.7 Å of both atoms' shortest: S–Zr 1.9 per nm² at 3.20 Å", "structure": {"cell_A": [[5.118, 0.0, 0.0], [0.025, 10.387, 0.0], [0.0, 0.0, 60.48]], "symbols": "O O Zr Hf O O O O Hf Zr O O O O Zr Hf O O O O Hf Zr O O O O Zr Hf O O O O Hf Zr O O O O Zr Hf O O O O Hf Zr O O O O Zr Hf O O O O Hf Zr O O O O Zr Hf O O O O Hf Zr O O O O Zr Hf O O O O Hf Zr O O O O Zr Hf O O O O Hf Zr O O S S Zr S S Zr S S S S Zr S S Zr S S S S Zr S S Zr S S S S Zr S S Zr S S S S Zr S S Zr S S S S Zr S S Zr S S S S Zr S S Zr S S S S Zr S S Zr S S S S Zr S S Zr S S", "substrate_atoms": 96, "positions_from_the_learned_potential_A": [[2.81, 3.72, 6.62], [5.11, 1.07, 6.97], [1.57, 5.01, 7.52], [3.94, 2.48, 7.8], [0.36, 3.68, 8.28], [2.36, 1.36, 8.69], [2.75, 4.0, 9.19], [4.69, 1.72, 9.73], [1.27, 2.86, 10.1], [3.51, 0.26, 10.49], [0.07, 4.31, 10.85], [1.92, 1.36, 11.45], [2.39, 3.86, 11.76], [4.22, 0.89, 12.44], [0.84, 5.0, 12.72], [3.05, 2.41, 13.14], [4.78, 3.48, 13.42], [1.48, 1.3, 14.13], [1.98, 3.94, 14.34], [3.81, 1.76, 15.04], [0.41, 2.83, 15.32], [2.62, 0.24, 15.75], [4.36, 4.34, 16.02], [1.04, 1.37, 16.74], [1.56, 3.86, 16.95], [3.35, 0.88, 17.67], [5.09, 4.99, 17.94], [2.19, 2.4, 18.37], [3.91, 3.47, 18.65], [0.62, 1.28, 19.35], [1.12, 3.93, 19.57], [2.94, 1.75, 20.27], [4.67, 2.82, 20.55], [1.76, 0.23, 20.97], [3.5, 4.33, 21.25], [0.21, 1.36, 21.94], [0.68, 3.86, 22.23], [2.52, 0.9, 22.85], [4.22, 4.97, 23.19], [1.32, 2.36, 23.57], [3.04, 3.47, 23.9], [4.95, 1.23, 24.5], [0.25, 3.89, 24.96], [2.2, 1.57, 25.42], [3.77, 2.77, 25.82], [1.01, 0.25, 26.24], [2.66, 4.21, 26.62], [4.87, 1.6, 27.05], [2.82, 8.91, 6.62], [5.12, 6.27, 6.97], [1.58, 10.2, 7.52], [3.95, 7.67, 7.8], [0.37, 8.87, 8.28], [2.37, 6.55, 8.69], [2.76, 9.19, 9.19], [4.7, 6.92, 9.73], [1.28, 8.05, 10.1], [3.52, 5.45, 10.49], [0.08, 9.5, 10.85], [1.93, 6.55, 11.45], [2.41, 9.05, 11.76], [4.23, 6.09, 12.44], [0.85, 10.19, 12.72], [3.06, 7.6, 13.14], [4.79, 8.67, 13.42], [1.5, 6.49, 14.13], [1.99, 9.14, 14.34], [3.82, 6.95, 15.04], [0.43, 8.02, 15.32], [2.64, 5.43, 15.75], [4.38, 9.54, 16.02], [1.06, 6.56, 16.74], [1.57, 9.05, 16.95], [3.37, 6.08, 17.67], [5.11, 10.18, 17.94], [2.2, 7.59, 18.37], [3.93, 8.66, 18.65], [0.63, 6.48, 19.35], [1.13, 9.13, 19.57], [2.96, 6.94, 20.27], [4.68, 8.01, 20.55], [1.77, 5.42, 20.97], [3.51, 9.53, 21.25], [0.22, 6.55, 21.94], [0.69, 9.06, 22.25], [2.54, 6.11, 22.86], [4.22, 10.16, 23.21], [1.34, 7.57, 23.6], [3.06, 8.68, 23.96], [4.97, 6.43, 24.5], [0.26, 9.09, 25.04], [2.21, 6.78, 25.43], [3.78, 7.96, 25.89], [1.01, 5.42, 26.17], [2.65, 9.38, 26.73], [4.89, 6.69, 27.06], [1.49, 9.33, 53.85], [3.56, 9.31, 53.86], [2.51, 0.67, 52.23], [5.07, 0.67, 51.33], [2.53, 9.32, 50.32], [5.09, 9.32, 49.43], [4.03, 0.68, 47.81], [0.98, 0.66, 47.8], [2.66, 9.34, 44.71], [4.73, 9.32, 44.7], [3.67, 0.67, 43.08], [1.11, 0.67, 42.2], [3.69, 9.33, 41.17], [1.13, 9.32, 40.29], [0.07, 0.68, 38.67], [2.14, 0.66, 38.65], [3.82, 9.34, 35.56], [0.77, 9.32, 35.56], [4.83, 0.67, 33.94], [2.27, 0.69, 33.05], [4.86, 9.33, 32.04], [2.3, 9.32, 31.16], [1.38, 0.64, 29.36], [3.43, 0.64, 29.65], [1.48, 2.4, 53.85], [3.55, 2.39, 53.86], [2.52, 4.13, 52.23], [5.08, 4.13, 51.33], [2.52, 2.4, 50.32], [5.07, 2.4, 49.43], [4.04, 4.14, 47.81], [0.99, 4.12, 47.8], [2.65, 2.41, 44.71], [4.71, 2.39, 44.7], [3.68, 4.13, 43.08], [1.12, 4.13, 42.2], [3.68, 2.4, 41.17], [1.12, 2.4, 40.29], [0.08, 4.14, 38.67], [2.15, 4.12, 38.65], [3.81, 2.41, 35.56], [0.76, 2.39, 35.56], [4.84, 4.13, 33.94], [2.28, 4.12, 33.04], [4.84, 2.4, 32.02], [2.27, 2.4, 31.12], [1.28, 4.19, 29.44], [3.35, 4.11, 29.57], [1.49, 5.87, 53.85], [3.56, 5.85, 53.86], [2.53, 7.59, 52.23], [5.09, 7.59, 51.33], [2.52, 5.86, 50.32], [5.08, 5.86, 49.43], [4.05, 7.6, 47.81], [1.0, 7.58, 47.8], [2.65, 5.88, 44.71], [4.72, 5.85, 44.7], [3.69, 7.59, 43.08], [1.13, 7.59, 42.2], [3.68, 5.86, 41.17], [1.12, 5.86, 40.29], [0.09, 7.6, 38.67], [2.16, 7.58, 38.65], [3.81, 5.88, 35.56], [0.76, 5.85, 35.56], [4.85, 7.59, 33.94], [2.3, 7.59, 33.06], [4.85, 5.86, 32.03], [2.29, 5.87, 31.15], [1.21, 7.62, 29.6], [3.28, 7.59, 29.5]], "relaxed_positions_A": [[2.81, 3.72, 6.62], [5.11, 1.07, 6.97], [1.57, 5.01, 7.52], [3.94, 2.48, 7.8], [0.36, 3.68, 8.28], [2.36, 1.36, 8.69], [2.75, 4.0, 9.19], [4.69, 1.72, 9.73], [1.27, 2.86, 10.1], [3.51, 0.26, 10.49], [0.07, 4.31, 10.85], [1.92, 1.36, 11.45], [2.39, 3.86, 11.76], [4.22, 0.89, 12.44], [0.84, 5.0, 12.72], [3.05, 2.41, 13.14], [4.78, 3.48, 13.42], [1.48, 1.3, 14.13], [1.98, 3.94, 14.34], [3.81, 1.76, 15.04], [0.41, 2.83, 15.32], [2.62, 0.24, 15.75], [4.36, 4.34, 16.02], [1.04, 1.37, 16.74], [1.56, 3.86, 16.95], [3.35, 0.88, 17.67], [5.09, 4.99, 17.94], [2.19, 2.4, 18.37], [3.91, 3.47, 18.65], [0.62, 1.28, 19.35], [1.12, 3.93, 19.57], [2.94, 1.75, 20.27], [4.67, 2.82, 20.55], [1.76, 0.23, 20.97], [3.5, 4.33, 21.25], [0.2, 1.36, 21.94], [0.69, 3.86, 22.23], [2.52, 0.9, 22.85], [4.22, 4.97, 23.19], [1.32, 2.37, 23.57], [3.04, 3.47, 23.89], [4.96, 1.23, 24.5], [0.24, 3.88, 24.95], [2.21, 1.57, 25.42], [3.77, 2.77, 25.83], [1.01, 0.25, 26.22], [2.65, 4.21, 26.62], [4.85, 1.59, 27.04], [2.82, 8.91, 6.62], [5.12, 6.27, 6.97], [1.58, 10.2, 7.52], [3.95, 7.67, 7.8], [0.37, 8.87, 8.28], [2.37, 6.55, 8.69], [2.76, 9.19, 9.19], [4.7, 6.92, 9.73], [1.28, 8.05, 10.1], [3.52, 5.45, 10.49], [0.08, 9.5, 10.85], [1.93, 6.55, 11.45], [2.41, 9.05, 11.76], [4.23, 6.09, 12.44], [0.85, 10.19, 12.72], [3.06, 7.6, 13.14], [4.79, 8.67, 13.42], [1.5, 6.49, 14.13], [1.99, 9.14, 14.34], [3.82, 6.95, 15.04], [0.43, 8.02, 15.32], [2.64, 5.43, 15.75], [4.38, 9.54, 16.02], [1.06, 6.56, 16.74], [1.57, 9.05, 16.95], [3.37, 6.08, 17.67], [5.11, 10.18, 17.94], [2.2, 7.59, 18.37], [3.93, 8.66, 18.65], [0.63, 6.48, 19.35], [1.13, 9.13, 19.57], [2.96, 6.94, 20.27], [4.68, 8.01, 20.55], [1.77, 5.42, 20.97], [3.51, 9.53, 21.25], [0.21, 6.56, 21.94], [0.7, 9.06, 22.25], [2.53, 6.1, 22.86], [4.22, 10.16, 23.2], [1.35, 7.57, 23.59], [3.06, 8.67, 23.94], [4.97, 6.42, 24.49], [0.26, 9.08, 25.02], [2.22, 6.78, 25.43], [3.78, 7.96, 25.88], [1.01, 5.42, 26.16], [2.66, 9.39, 26.7], [4.89, 6.7, 27.05], [1.5, 9.33, 53.87], [3.57, 9.32, 53.88], [2.52, 0.67, 52.25], [5.08, 0.67, 51.36], [2.54, 9.32, 50.34], [5.1, 9.32, 49.45], [4.04, 0.68, 47.83], [0.99, 0.66, 47.82], [2.67, 9.34, 44.73], [4.74, 9.32, 44.72], [3.68, 0.67, 43.1], [1.12, 0.67, 42.22], [3.7, 9.33, 41.19], [1.14, 9.32, 40.31], [0.08, 0.68, 38.69], [2.15, 0.66, 38.68], [3.83, 9.34, 35.58], [0.78, 9.32, 35.58], [4.84, 0.67, 33.96], [2.28, 0.69, 33.07], [4.87, 9.33, 32.05], [2.31, 9.32, 31.18], [1.4, 0.65, 29.37], [3.45, 0.64, 29.68], [1.48, 2.41, 53.87], [3.56, 2.39, 53.88], [2.53, 4.13, 52.25], [5.09, 4.13, 51.36], [2.52, 2.4, 50.34], [5.08, 2.4, 49.45], [4.05, 4.14, 47.83], [1.0, 4.12, 47.82], [2.65, 2.42, 44.73], [4.72, 2.39, 44.72], [3.69, 4.13, 43.1], [1.13, 4.13, 42.22], [3.68, 2.4, 41.19], [1.12, 2.4, 40.31], [0.09, 4.14, 38.69], [2.16, 4.12, 38.68], [3.81, 2.42, 35.58], [0.76, 2.39, 35.58], [4.85, 4.13, 33.96], [2.29, 4.12, 33.07], [4.84, 2.4, 32.03], [2.27, 2.4, 31.13], [1.29, 4.18, 29.45], [3.36, 4.12, 29.59], [1.49, 5.87, 53.87], [3.56, 5.85, 53.88], [2.54, 7.59, 52.25], [5.1, 7.59, 51.36], [2.53, 5.86, 50.34], [5.09, 5.86, 49.45], [4.05, 7.6, 47.83], [1.0, 7.58, 47.82], [2.66, 5.88, 44.73], [4.73, 5.86, 44.72], [3.7, 7.6, 43.1], [1.14, 7.59, 42.22], [3.69, 5.86, 41.19], [1.13, 5.86, 40.31], [0.1, 7.6, 38.69], [2.16, 7.58, 38.68], [3.82, 5.88, 35.58], [0.77, 5.86, 35.58], [4.86, 7.6, 33.96], [2.31, 7.59, 33.09], [4.85, 5.86, 32.04], [2.29, 5.87, 31.16], [1.21, 7.63, 29.62], [3.28, 7.59, 29.52]], "largest_force_eV_per_A": 0.018}, "notes_on_the_results": {"warnings": ["HfZrO₄'s bare levels, and so the dipole, are those of its partly filled plane, and may be far from a real surface's. So may the line-up, where the crystals hardly bond.", "In the slab of ZrS₃, the elements' potentials have shifted from the bulk's by amounts that differ by 0.26 eV, and their mean places its edges."]}, "run_times": ["structure search with the learned potential PET-MAD and D3 (168 atoms): 251 s on 16 vCPUs (AMD EPYC).", "r²SCAN+rVV10 potentials and edges of a bulk crystal in our DFT code, 2 runs (8 to 12 atoms): 6 to 8 s each on 16 vCPUs (AMD EPYC).", "HSE06 band edges of a bulk crystal in our DFT code, 2 runs (8 to 12 atoms): 9 s each on 16 vCPUs (AMD EPYC).", "r²SCAN+rVV10 relaxation of a slab in our DFT code, 5 runs (72 to 168 atoms): 54 to 591 s each on 16 vCPUs (AMD EPYC, Intel Xeon).", "r²SCAN+rVV10 single point of a slab in our DFT code, 5 runs (72 to 168 atoms): 41 to 205 s each on 16 vCPUs (AMD EPYC, Intel Xeon)."]}